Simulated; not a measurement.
{"material": "Fd-3m Bi₂Sn₂O₇(110) on Cc Cu₂GeS₃(010)", "family": "junctions of semiconductors and insulators", "design": {"substrate": "Cu2GeS3", "film": "Bi2Sn2O7", "fit": 1}, "method": "One abrupt interface between two stoichiometric slabs in vacuum, at 0 K, with the film strained to the substrate. The bulk runs that line the slabs up are on that build too, but HSE06's edges are from an earlier one, and keep the places that they have there against the middle of r²SCAN+rVV10's gap. Indices are on the axes of each space group's standard setting. Each crystal was relaxed beforehand in r²SCAN+rVV10 in VASP. The learned potential PET-MAD ranked its faces and endings, and with D3 chose the arrangement, and but for magnetic metals and some other magnets set the film's thinning and inner displacements and each slab's far face, which DFT at first holds as they are. On earlier builds of our DFT code (PAW, 480 eV, dipole correction), r²SCAN+rVV10 first relaxed up to 6 Å on each side of the interface, and the same atoms of each slab alone, for up to three pairs of endings. The reported pair is the one that then had the highest work of separation less the cost of its two cuts, which is the potential's less what the bare slabs gain in DFT. Our DFT code's own optimiser moved every atom of the film, in the joined cell and alone, and the substrate's outer layers in the joined cell. The bare substrate stayed as it was. Band edges are those of the unstrained bulk crystals in HSE06, plus any spin–orbit shift, lined up by the atoms' potentials in each slab's middle, and followed to the interface along any field there. The spin–orbit shifts of Bi₂Sn₂O₇ are HSE06's own, on that build. They're how far the whole zone's edges move, against the mean potential, when the coupling is turned on. The spin–orbit shifts of Cu₂GeS₃ are from r²SCAN in VASP.", "check_against_measurements": {"summary": "The valence offsets were compared with published measurements on 103 pairs, whatever face was measured, and the conduction offsets on 40, many of them derived from measured gaps. They were 0.91 and 0.93 eV off (root mean square). Half of the valence offsets were within 0.38 eV, but 19 missed by over 1 eV, and the worst by 3.9 eV. Sorted afterwards, those with a face that is said to be made neutral by a partly filled plane, or with a warning of a field, did no better than predicting no change, and those with a gap of over 6 eV were about 1.2 eV off. The work and the dipole are unchecked. About a fifth of the library was added after this comparison: most of its magnets, ordered alloys and semimetals, every crystal of over 24 atoms, and those with Pr, Nd or a noble gas.", "properties": {"valence offset": {"bar": "missed, with a mean error in a change of 0.92 eV, against a bar of 0.35 and 1.76 for predicting no change", "least_change_taken_as_resolved": "0.95 eV"}, "conduction offset": {"bar": "missed, with a mean error in a change of 0.70 eV, against a bar of 0.35 and 1.42 for predicting no change", "least_change_taken_as_resolved": "0.95 eV"}}}, "known_limit": "Our DFT code often warns that a k-mesh, which is shifted off Γ, lacks the crystal's symmetry. For 107 bulk crystals with that warning, the HSE06 gaps were within 0.1 eV of VASP's. Its effect on the slabs is untested.", "warnings": ["Nothing tests how far the two crystals would react in time, or whether this interface could be grown. Other faces, endings or oxygen contents can give very different values."], "caution": "Some of these results are doubtful; see the notes after them.", "substrate": {"formula": "Cu2GeS3", "space_group": "Cc", "lattice_lengths_A": [6.401, 11.17, 6.419], "face": "(010)", "cells_in_the_ending": 1, "outer_planes_before_relaxing": "CuGeS₂, Cu₂S₂ at 1.9 Å", "on_the_relaxed_bare_face": "each element's outermost atom lies at a depth of 0.0 Å for S, 0.7 Å for Ge and 0.8 Å for Cu", "hse06_gap_eV": 1.23, "r2scan_rvv10_gap_without_spin_orbit_coupling_eV": 0.47, "spin_orbit_coupling_included": true, "bare_ionisation_energy_eV": 5.76, "bare_electron_affinity_eV": 4.53}, "film": {"formula": "Bi2Sn2O7", "space_group": "Fd-3m", "lattice_lengths_A": [10.61, 10.61, 10.61], "face": "(110)", "cells_in_the_ending": 1, "outer_planes_before_relaxing": "O₂, BiSn at 0.3 Å, O₂ at 0.7 Å, Bi₂Sn₂O₆ at 2.2 Å (the cut goes through a plane of O₄, and leaves it partly filled, with O₂)", "on_the_relaxed_bare_face": "each element's outermost atom lies at a depth of 0.0 Å for O, 0.6 Å for Bi and 0.8 Å for Sn", "note": "The lattice lengths are the unstrained crystal's, and the bare levels the strained film's.", "hse06_gap_eV": 3.37, "r2scan_rvv10_gap_without_spin_orbit_coupling_eV": 3.09, "spin_orbit_coupling_included": true, "bare_ionisation_energy_eV": 6.83, "bare_electron_affinity_eV": 3.46}, "fit": "1 cell of Bi₂Sn₂O₇(110) on 2 of Cu₂GeS₃(010), with [1-10] along [101], in 77.7 Å² and 206 atoms; the film is strained by −0.8% and −1.6% in the plane, and started at +1.7% along its normal", "values": {"valence_offset_eV": null, "conduction_offset_eV": null, "work_of_separation_J_per_m2": null, "shortest_distance_across_A": 1.78, "interface_dipole_eV": null, "alignment": null}, "standard_errors": {}, "definitions": {"valence_offset_eV": "The film's valence edge less the substrate's.", "conduction_offset_eV": "The film's conduction edge less the substrate's.", "work_of_separation_J_per_m2": "The energy to part the interface into two relaxed slabs, with the film still strained.", "shortest_distance_across_A": "The shortest distance between an atom of the substrate and one of the film.", "interface_dipole_eV": "How far joining raises the film's levels against the substrate's, from where a common vacuum level puts them."}, "search": ["Cu₂GeS₃ ends, before relaxing and in one cell of its face, in CuGeS₂, Cu₂S₂ at 1.9 Å", "Bi₂Sn₂O₇ ends, before relaxing and in one cell of its face, in O₂, BiSn at 0.3 Å, O₂ at 0.7 Å, Bi₂Sn₂O₆ at 2.2 Å (the cut goes through a plane of O₄, and leaves it partly filled, with O₂)"], "other_endings": [], "bonding": "shortest distance across 1.78 Å (O–Ge, the film's atom first); contacts within 1.17 times their covalent radii and 0.7 Å of both atoms' shortest: O–Ge 1.3 per nm² at 1.78 Å, O–Cu 1.3 per nm² at 1.95 Å, Sn–S 1.3 per nm² at 2.61 Å, Bi–S 1.3 per nm² at 2.67 Å", "structure": {"cell_A": [[-4.305, 6.067, 0.0], [-8.496, -6.067, 0.0], [0.0, 0.0, 56.0]], "symbols": "S S Cu Ge S Cu Cu S Ge Cu S S S S Cu Ge S Cu Cu S Ge Cu S S S S Cu Ge S Cu Cu S Ge Cu S S S S Cu Ge S Cu Cu S Ge Cu S S S S Cu Ge S Cu Cu S Ge Cu S S S S Cu Ge S Cu Cu S Ge Cu S S S S Cu Ge S Cu Cu S Ge Cu S S S S Cu Ge S Cu Cu S Ge Cu S S O O Bi Sn O O Bi Bi Sn Sn O O O O O O O O O O Bi Bi Sn Sn O O O O Bi Bi Sn Sn O O O O O O O O O O Bi Bi Sn Sn O O O O Bi Bi Sn Sn O O O O O O O O O O Bi Bi Sn Sn O O O O Bi Bi Sn Sn O O O O O O O O O O Bi Bi Sn Sn O O O O Bi Bi Sn Sn O O O O O O O O Bi Sn O O", "substrate_atoms": 96, "positions_from_the_learned_potential_A": [[-10.55, -0.78, 6.85], [-8.42, -3.73, 6.95], [-12.37, 0.24, 7.64], [-10.28, -2.81, 7.54], [-3.15, 2.24, 8.9], [-9.63, -0.06, 8.85], [-5.32, 2.99, 8.93], [-7.44, -0.78, 9.0], [-4.22, 5.94, 10.78], [-10.64, -3.03, 10.81], [-10.6, -0.74, 10.8], [-8.49, -3.85, 10.82], [-7.45, -0.81, 12.67], [-3.15, 2.28, 12.69], [-9.6, -0.0, 12.7], [-5.26, 2.92, 12.73], [-8.47, -3.8, 14.51], [-12.77, -0.0, 14.52], [-10.62, -3.04, 14.57], [-10.63, -0.77, 14.57], [-9.51, -0.12, 16.36], [-5.35, 3.03, 16.39], [-7.4, -0.76, 16.39], [-3.2, 2.22, 16.42], [-10.65, -0.81, 18.26], [-8.45, -3.79, 18.28], [-4.3, 6.07, 18.29], [-10.56, -3.15, 18.31], [-3.18, 2.26, 20.1], [-9.57, -0.0, 20.11], [-5.32, 3.03, 20.15], [-7.43, -0.77, 20.16], [-12.71, -0.12, 21.95], [-2.15, 3.03, 21.97], [-10.6, -0.76, 21.98], [-8.5, -3.84, 22.0], [-7.48, -0.81, 23.81], [-3.14, 2.29, 23.85], [-9.64, -0.0, 23.91], [-5.25, 2.93, 23.92], [-8.51, -3.84, 25.69], [-4.26, 5.99, 25.88], [-10.66, -3.01, 25.78], [-10.61, -0.77, 25.76], [-9.7, -0.24, 27.84], [-5.25, 3.04, 27.61], [-7.39, -0.68, 27.44], [-3.09, 2.3, 27.68], [-4.15, -0.78, 6.85], [-6.32, 2.34, 6.95], [-5.97, 0.24, 7.64], [-8.18, 3.26, 7.54], [-9.55, 2.24, 8.9], [-3.23, -0.06, 8.85], [-7.41, -3.08, 8.93], [-5.34, 5.29, 9.0], [-6.32, -0.13, 10.78], [-4.24, -3.03, 10.81], [-4.2, -0.74, 10.8], [-6.39, 2.22, 10.82], [-5.35, 5.26, 12.67], [-9.55, 2.28, 12.69], [-3.2, -0.0, 12.7], [-7.36, -3.15, 12.73], [-6.38, 2.26, 14.51], [-6.37, -0.0, 14.52], [-8.52, 3.03, 14.57], [-4.22, -0.77, 14.57], [-3.11, -0.12, 16.36], [-7.45, -3.03, 16.39], [-5.3, 5.31, 16.39], [-9.6, 2.22, 16.42], [-4.25, -0.81, 18.26], [-6.35, 2.28, 18.28], [-6.4, -0.0, 18.29], [-8.46, 2.92, 18.31], [-9.58, 2.26, 20.1], [-3.17, -0.0, 20.11], [-7.42, -3.04, 20.15], [-5.33, 5.3, 20.16], [-6.31, -0.12, 21.95], [-8.55, 3.03, 21.97], [-4.2, -0.76, 21.98], [-6.4, 2.22, 22.0], [-5.33, 5.28, 23.86], [-9.56, 2.27, 23.84], [-3.17, 0.02, 23.85], [-7.37, -3.17, 23.92], [-6.36, 2.3, 25.7], [-6.34, 0.04, 25.6], [-8.51, 3.03, 25.72], [-4.23, -0.77, 25.66], [-3.23, 0.11, 27.47], [-7.06, -2.81, 27.07], [-1.16, -0.77, 27.67], [-9.56, 2.09, 27.49], [-5.44, 1.97, 49.15], [-4.05, -0.74, 49.07], [-4.16, -2.9, 48.79], [-5.82, 0.07, 48.6], [-6.19, -1.97, 48.35], [-7.8, 0.44, 48.42], [-2.38, 0.15, 46.62], [-4.95, 2.88, 47.31], [-6.99, -2.87, 46.74], [-8.95, 0.09, 46.81], [-7.24, 3.4, 47.08], [-2.82, 2.24, 46.72], [-8.75, -1.93, 46.82], [-9.85, 1.86, 47.27], [-5.32, 0.76, 46.75], [-0.27, 0.01, 46.85], [-6.11, -1.82, 45.25], [-7.68, -3.9, 45.16], [-10.39, -0.42, 45.47], [-7.86, 0.73, 45.24], [-10.37, -2.72, 45.01], [-7.81, 3.16, 44.8], [-5.88, 0.18, 44.86], [-12.29, 0.16, 44.97], [-5.79, 2.2, 44.48], [-3.91, 4.25, 44.51], [-1.46, 0.58, 44.58], [-3.95, -0.33, 44.54], [-9.04, 0.17, 42.81], [-6.94, -2.89, 43.24], [-4.83, 3.21, 43.0], [-2.68, 0.18, 42.99], [-9.09, -2.1, 43.0], [-9.07, 2.46, 43.0], [-6.59, 4.23, 43.04], [-3.08, 2.18, 43.04], [-11.63, 0.66, 43.0], [-6.58, -0.29, 42.99], [-4.03, 4.23, 41.4], [-5.64, 2.18, 41.41], [-3.95, -0.36, 41.48], [-1.42, 0.7, 41.46], [-3.9, -2.74, 41.04], [-9.97, -2.96, 41.03], [-12.28, 0.17, 41.1], [-5.88, 0.17, 41.09], [-7.86, -3.88, 40.7], [-6.01, -1.83, 40.71], [-7.86, 0.6, 40.8], [-10.31, -0.27, 40.78], [-2.64, 0.17, 38.99], [-4.85, 3.18, 39.43], [-6.92, -2.85, 39.18], [-9.08, 0.18, 39.18], [-7.0, 3.97, 39.19], [-2.67, 2.46, 39.18], [-8.69, -1.84, 39.23], [-9.48, 2.18, 39.22], [-5.23, 0.66, 39.18], [-4.48, 5.78, 39.18], [-6.12, -1.83, 37.58], [-7.74, -3.89, 37.6], [-10.35, -0.36, 37.66], [-7.82, 0.7, 37.65], [-10.3, -2.74, 37.22], [-7.87, 3.11, 37.22], [-5.88, 0.17, 37.28], [-12.28, 0.17, 37.28], [-5.76, 2.18, 36.88], [-3.91, 4.24, 36.89], [-1.46, 0.6, 36.99], [-3.91, -0.27, 36.97], [-8.92, 0.16, 35.2], [-6.96, -3.03, 35.63], [-4.81, 3.21, 35.34], [-2.67, 0.2, 35.41], [-9.02, -2.21, 35.35], [-8.92, 2.43, 35.31], [-6.59, 4.23, 35.31], [-3.07, 2.19, 35.41], [-11.66, 0.71, 35.37], [-6.6, -0.2, 35.36], [-4.01, 4.2, 33.76], [-5.57, 2.15, 33.69], [-4.01, -0.38, 33.99], [-1.37, 0.73, 33.98], [-3.69, -2.48, 33.49], [-10.08, -3.14, 33.39], [-12.31, 0.13, 33.44], [-5.89, 0.15, 33.45], [-7.9, -3.89, 33.05], [-5.94, -1.86, 33.1], [-7.87, 0.55, 33.17], [-10.35, -0.27, 33.18], [-1.98, 0.09, 30.72], [-4.76, 2.79, 31.66], [-7.0, -2.76, 31.65], [-9.12, 0.08, 31.66], [-2.68, -1.8, 31.51], [-2.78, 1.87, 31.79], [-8.82, -1.91, 31.49], [-9.87, 1.93, 31.22], [-5.41, 0.67, 31.49], [-4.38, 5.89, 31.51], [-6.12, -1.83, 30.12], [-8.0, 0.64, 30.12], [-8.3, 2.9, 29.75], [-6.06, 0.12, 29.58], [-6.04, 2.13, 29.19], [-4.18, -0.45, 28.87]], "relaxed_positions_A": [[-10.55, -0.78, 6.85], [-8.42, -3.73, 6.95], [-12.37, 0.24, 7.64], [-10.28, -2.81, 7.54], [-3.15, 2.24, 8.9], [-9.63, -0.06, 8.85], [-5.32, 2.99, 8.93], [-7.44, -0.78, 9.0], [-4.22, 5.94, 10.78], [-10.64, -3.03, 10.81], [-10.6, -0.74, 10.8], [-8.49, -3.85, 10.82], [-7.45, -0.81, 12.67], [-3.15, 2.28, 12.69], [-9.6, -0.0, 12.7], [-5.26, 2.92, 12.73], [-8.47, -3.8, 14.51], [-12.77, -0.0, 14.52], [-10.62, -3.04, 14.57], [-10.63, -0.77, 14.57], [-9.51, -0.12, 16.36], [-5.35, 3.03, 16.39], [-7.4, -0.76, 16.39], [-3.2, 2.22, 16.42], [-10.65, -0.81, 18.26], [-8.45, -3.79, 18.28], [-4.3, 6.07, 18.29], [-10.56, -3.15, 18.31], [-3.18, 2.26, 20.1], [-9.57, -0.0, 20.11], [-5.32, 3.03, 20.15], [-7.43, -0.77, 20.16], [-12.71, -0.12, 21.95], [-2.15, 3.03, 21.97], [-10.6, -0.76, 21.98], [-8.5, -3.84, 22.0], [-7.48, -0.81, 23.83], [-3.12, 2.3, 23.86], [-9.64, -0.0, 23.91], [-5.24, 2.94, 23.91], [-8.52, -3.84, 25.71], [-4.22, 6.02, 25.91], [-10.64, -2.98, 25.78], [-10.57, -0.73, 25.82], [-9.66, -0.19, 27.92], [-5.24, 2.98, 27.64], [-7.35, -0.64, 27.46], [-3.08, 2.26, 27.64], [-4.15, -0.78, 6.85], [-6.32, 2.34, 6.95], [-5.97, 0.24, 7.64], [-8.18, 3.26, 7.54], [-9.55, 2.24, 8.9], [-3.23, -0.06, 8.85], [-7.41, -3.08, 8.93], [-5.34, 5.29, 9.0], [-6.32, -0.13, 10.78], [-4.24, -3.03, 10.81], [-4.2, -0.74, 10.8], [-6.39, 2.22, 10.82], [-5.35, 5.26, 12.67], [-9.55, 2.28, 12.69], [-3.2, -0.0, 12.7], [-7.36, -3.15, 12.73], [-6.38, 2.26, 14.51], [-6.37, -0.0, 14.52], [-8.52, 3.03, 14.57], [-4.22, -0.77, 14.57], [-3.11, -0.12, 16.36], [-7.45, -3.03, 16.39], [-5.3, 5.31, 16.39], [-9.6, 2.22, 16.42], [-4.25, -0.81, 18.26], [-6.35, 2.28, 18.28], [-6.4, -0.0, 18.29], [-8.46, 2.92, 18.31], [-9.58, 2.26, 20.1], [-3.17, -0.0, 20.11], [-7.42, -3.04, 20.15], [-5.33, 5.3, 20.16], [-6.31, -0.12, 21.95], [-8.55, 3.03, 21.97], [-4.2, -0.76, 21.98], [-6.4, 2.22, 22.0], [-5.31, 5.28, 23.87], [-9.54, 2.26, 23.85], [-3.14, 0.04, 23.84], [-7.37, -3.17, 23.93], [-6.34, 2.3, 25.71], [-6.33, 0.06, 25.59], [-8.48, 3.05, 25.71], [-4.22, -0.76, 25.63], [-3.22, 0.06, 27.46], [-7.1, -2.79, 27.08], [-1.15, -0.79, 27.66], [-9.54, 2.17, 27.5], [-5.4, 2.02, 49.15], [-3.94, -0.65, 48.97], [-4.08, -2.83, 48.82], [-5.75, 0.13, 48.59], [-6.12, -1.9, 48.4], [-7.73, 0.49, 48.44], [-2.48, 0.15, 46.67], [-4.92, 2.94, 47.32], [-6.89, -2.81, 46.79], [-8.89, 0.15, 46.86], [-7.17, 3.43, 47.12], [-2.73, 2.27, 46.89], [-8.66, -1.89, 46.87], [-9.77, 1.92, 47.33], [-5.31, 0.81, 46.72], [-0.38, -0.14, 46.92], [-6.04, -1.8, 45.29], [-7.65, -3.93, 45.3], [-10.46, -0.44, 45.72], [-7.86, 0.71, 45.24], [-10.26, -2.66, 45.24], [-7.76, 3.21, 44.75], [-5.88, 0.19, 44.84], [-12.34, 0.13, 45.09], [-5.76, 2.19, 44.42], [-3.84, 4.25, 44.53], [-1.48, 0.61, 44.62], [-3.97, -0.29, 44.47], [-8.85, 0.13, 42.78], [-6.99, -3.14, 43.26], [-4.76, 3.26, 43.0], [-2.67, 0.21, 43.01], [-8.99, -2.23, 43.15], [-8.9, 2.37, 43.06], [-6.53, 4.28, 43.04], [-3.05, 2.2, 42.91], [-11.69, 0.7, 43.12], [-6.58, -0.23, 42.96], [-4.0, 4.3, 41.41], [-5.56, 2.21, 41.4], [-3.92, -0.36, 41.47], [-1.37, 0.75, 41.52], [-3.91, -2.65, 41.01], [-10.06, -3.04, 41.25], [-12.24, 0.22, 41.12], [-5.83, 0.22, 41.07], [-7.77, -3.82, 40.78], [-5.95, -1.75, 40.61], [-7.82, 0.59, 40.79], [-10.29, -0.18, 40.82], [-2.51, 0.18, 38.97], [-4.83, 3.1, 39.45], [-6.93, -2.82, 39.17], [-9.08, 0.2, 39.22], [-6.95, 3.87, 39.22], [-2.61, 2.39, 39.29], [-8.68, -1.79, 39.13], [-9.47, 2.21, 39.19], [-5.28, 0.8, 39.17], [-4.46, 5.91, 39.2], [-6.13, -1.78, 37.58], [-7.7, -3.88, 37.59], [-10.36, -0.35, 37.73], [-7.81, 0.77, 37.69], [-10.2, -2.58, 37.35], [-7.92, 3.01, 37.27], [-5.88, 0.2, 37.26], [-12.27, 0.2, 37.27], [-5.78, 2.21, 36.78], [-3.9, 4.29, 36.83], [-1.44, 0.59, 37.01], [-3.91, -0.19, 37.0], [-8.96, 0.2, 35.1], [-6.97, -2.99, 35.56], [-4.81, 3.27, 35.3], [-2.68, 0.23, 35.44], [-9.07, -2.18, 35.44], [-8.94, 2.44, 35.31], [-6.58, 4.29, 35.25], [-3.08, 2.21, 35.31], [-11.61, 0.74, 35.38], [-6.63, -0.17, 35.35], [-3.95, 4.27, 33.76], [-5.6, 2.21, 33.64], [-4.02, -0.33, 34.01], [-1.36, 0.76, 34.02], [-3.63, -2.41, 33.5], [-10.22, -3.13, 33.5], [-12.3, 0.2, 33.45], [-5.89, 0.2, 33.46], [-7.84, -3.8, 33.19], [-5.94, -1.8, 33.09], [-7.87, 0.57, 33.12], [-10.33, -0.2, 33.15], [-1.97, 0.18, 30.75], [-4.81, 2.78, 31.53], [-7.02, -2.74, 31.7], [-9.11, 0.09, 31.61], [-2.62, -1.69, 31.59], [-2.82, 1.9, 31.84], [-8.8, -1.88, 31.42], [-9.95, 1.92, 31.15], [-5.38, 0.66, 31.49], [-4.36, 6.09, 31.51], [-6.09, -1.81, 30.16], [-7.97, 0.7, 30.11], [-8.46, 3.01, 29.78], [-6.05, 0.15, 29.59], [-5.84, 2.16, 29.31], [-4.19, -0.51, 28.84]], "largest_force_eV_per_A": 0.005}, "notes_on_the_results": {"warnings": ["Bi₂Sn₂O₇'s bare levels, and so the dipole, are those of its partly filled plane, and may be far from a real surface's. So may the line-up, where the crystals hardly bond.", "In the joined cell, through much of the slab of Bi₂Sn₂O₇, some distances between neighbours have changed by about 0.4 Å beyond any strain, so it may no longer have the structure that is named.", "The film is thin, and has vacuum above it, so one under an electrode could keep more polarisation. Where the cell is wide enough, it may have lost its field by splitting into columns that are polarised in opposite directions, in a pattern that depends on the cell and can differ between the joined cell and the film alone. The comparison with measurements had nearly rigid films, and doesn't test a freed one.", "In r²SCAN+rVV10 the joined cell has next to no gap, so charge may have passed between the crystals, which can keep the film polarised there. Its structure and bonding are less sure for that.", "The comparison with measurements had no search of the whole zone, and took every spin–orbit shift from r²SCAN, so it doesn't test how the edges of Bi₂Sn₂O₇ are found here."], "why_null": "Values of valence_offset_eV, conduction_offset_eV, work_of_separation_J_per_m2, interface_dipole_eV and alignment that aren't known to be sound are left out."}, "run_times": ["structure search with the learned potential PET-MAD and D3 (206 atoms): 1,040 s on 16 vCPUs (AMD EPYC).", "r²SCAN+rVV10 potentials and edges of a bulk crystal in our DFT code, 2 runs (12 to 22 atoms): 18 to 20 s each on 16 vCPUs (AMD EPYC).", "HSE06 band edges of a bulk crystal in our DFT code (12 atoms): 51 s on 16 vCPUs (AMD EPYC).", "HSE06 band edges of a bulk crystal in our DFT code (22 atoms): 12 s on 60 vCPUs (AMD EPYC).", "r²SCAN+rVV10 relaxation of a slab in our DFT code, 3 runs (96 to 206 atoms): 79 to 489 s each on 16 vCPUs (AMD EPYC, Intel Xeon).", "r²SCAN+rVV10 single point of a slab in our DFT code, 3 runs (96 to 206 atoms): 49 to 381 s each on 16 vCPUs (AMD EPYC, Intel Xeon).", "r²SCAN+rVV10 single point of a slab in our DFT code, 2 runs (206 atoms): 146 to 283 s each on 32 vCPUs (Intel Xeon).", "r²SCAN+rVV10 single point of a slab in our DFT code (96 atoms): 178 s on 8 vCPUs (Intel Xeon).", "r²SCAN+rVV10 single point of a slab in our DFT code, 2 runs (110 atoms): 79 to 96 s each on 16 vCPUs (Intel Xeon).", "potentials and band edges of a bulk crystal in our DFT code, in r²SCAN+rVV10, 2 runs (12 to 22 atoms): 7 to 11 s each on 16 vCPUs (AMD EPYC).", "r²SCAN+rVV10 relaxation of a slab in our DFT code, by its own optimiser, 2 runs (110 to 206 atoms): 105 to 377 s each on 32 vCPUs (Intel Xeon).", "HSE06 band edges of Cu₂GeS₃, at listed points and over the zone, in our DFT code (12 atoms): 30 s on 16 vCPUs (AMD EPYC).", "HSE06 band edges of Bi₂Sn₂O₇, at listed points and over the zone, in our DFT code (22 atoms): 24 s on 16 vCPUs (AMD EPYC).", "HSE06 band edges of Bi₂Sn₂O₇ over the zone, without and with spin–orbit coupling, each started from r²SCAN, in our DFT code (22 atoms): 488 s on 16 vCPUs (Intel Xeon)."]}